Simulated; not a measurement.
{"series": "Adsorption of compounds of Ga on Si(111), with one H on each top Si atom", "what_changes": "the ligands", "about": "These values are gathered from the members' own records, and the series may have further members that aren't given here. A pair of members is compared in the methods that have both. The methods disagree on it if two put it in opposite orders, each by more than any stated margin, and it's otherwise too close to tell if one is within that margin. Signs are counted likewise. A percentage is null where the mean size is within the margin. Agreement between methods doesn't show that they're right.", "quantities": [{"quantity": "adsorption energy, in eV", "methods_and_checks": ["Plane-wave PAW DFT, with one adsorbate in a periodic slab's cell. A learned potential proposed the poses, r²SCAN+rVV10 relaxed the best, and the other functionals took its lowest structure, which they relaxed again on metals and left as it was elsewhere, so another form may be lower in them. Each value is for the lowest structure found in which the adsorbate stays whole, counted from the clean slab and the free adsorbate, and is negative for binding. A member that reacted in every start, or in effect in its lowest structure, is missing. Reactions weren't searched for and no barrier was calculated, so a member with no remark on a lower product may be only metastable too. Members can also differ in their cell, as each one's coverage shows, and unlike surfaces in their slab's thickness and in how fully they're ended."], "members": [{"member": "GaCl3", "note": "0.9 per nm²; Ga partly bonded to the surface's H at 1.85 Å; counted from the monomer, though its vapour can be largely dimers; its class is unchecked against measurements", "r²SCAN+rVV10": -0.56, "rev-vdW-DF2": -0.53, "RPBE-D3": -0.52, "HSE06-D3": -0.72, "ωB97M-V": -0.54}, {"member": "GaMe3", "note": "0.9 per nm²; Ga partly bonded to the surface's H at 2.17 Å; its class is unchecked against measurements", "r²SCAN+rVV10": -0.37, "rev-vdW-DF2": -0.38, "RPBE-D3": -0.36, "HSE06-D3": -0.5, "ωB97M-V": -0.4}, {"member": "GaEt3", "note": "0.9 per nm²; no bond to the surface; its class is unchecked against measurements", "r²SCAN+rVV10": -0.53, "rev-vdW-DF2": -0.55, "RPBE-D3": -0.53, "HSE06-D3": -0.71, "ωB97M-V": -0.64}], "agreement": {"margin": 0.05, "all methods": {"on_each_member's_sign": {"agree": 3, "disagree": 0}, "on_each_pair's_order": {"agree": 2, "disagree": 0, "too_close_to_tell": 1}}, "rev-vdW-DF2 against r²SCAN+rVV10": {"on_each_member's_sign": {"agree": 3, "disagree": 0}, "on_each_pair's_order": {"agree": 2, "disagree": 0, "too_close_to_tell": 1}, "mean_difference": 0.0, "mean_absolute_difference_as_percent_of_the_mean_size": 4.1, "mean_absolute_difference_in_changes_between_members_as_percent_of_their_mean_size": 26.3}, "RPBE-D3 against r²SCAN+rVV10": {"on_each_member's_sign": {"agree": 3, "disagree": 0}, "on_each_pair's_order": {"agree": 2, "disagree": 0, "too_close_to_tell": 1}, "mean_difference": 0.0167, "mean_absolute_difference_as_percent_of_the_mean_size": 3.4, "mean_absolute_difference_in_changes_between_members_as_percent_of_their_mean_size": 21.1}, "HSE06-D3 against r²SCAN+rVV10": {"on_each_member's_sign": {"agree": 3, "disagree": 0}, "on_each_pair's_order": {"agree": 2, "disagree": 0, "too_close_to_tell": 1}, "mean_difference": -0.157, "mean_absolute_difference_as_percent_of_the_mean_size": 32.2, "mean_absolute_difference_in_changes_between_members_as_percent_of_their_mean_size": 26.3}, "ωB97M-V against r²SCAN+rVV10": {"on_each_member's_sign": {"agree": 3, "disagree": 0}, "on_each_pair's_order": {"agree": 2, "disagree": 0, "too_close_to_tell": 1}, "mean_difference": -0.04, "mean_absolute_difference_as_percent_of_the_mean_size": 11.0, "mean_absolute_difference_in_changes_between_members_as_percent_of_their_mean_size": 68.4}}}]}